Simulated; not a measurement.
{"property": "nucleation of a metal on a surface: a small cluster, flat against heaped", "metal": "Re", "atoms": 6, "substrate": "bare monoclinic HfO₂(-111)", "series": ["Re clusters on bare monoclinic HfO₂(-111), by the number of atoms", "Clusters of 6 atoms on bare monoclinic HfO₂(-111), by the metal", "Clusters of 6 Re atoms, by the substrate"], "slab": "The slab was cut from the bulk crystal, with 3 trilayers, of which the lowest is held. Its back is bare and relaxed. Its cell has 108 atoms.", "method": "Plane-wave PAW DFT, with a dipole correction, a 2×2 k-mesh and 0.03 eV of Gaussian smearing, from which the energies are extrapolated to none. r²SCAN+rVV10 (cutoff 570 eV) chose the structures. PBEsol (510 eV) and rev-vdW-DF2 (510 eV) relaxed those again wherever they give a value, with no wider search. All are on r²SCAN+rVV10's lattice. HSE06+D3(BJ) (510 eV) gives single points on r²SCAN+rVV10's structures. In the DFT code each final energy had a search for lower electronic states with collinear spins, which doesn't try every magnetic order. There is no spin–orbit, zero-point or thermal term, and no vibrations were calculated. The free atom is in each method's lowest state, which needn't be the real atom's.", "search": "The learned potentials PET-MAD-S v1.6.0 and PET-OMat-S v1.0.0 (with D3) and a third one relaxed 490 random, grown and altered starts, and any that split or came within 4.3 Å of its periodic image was dropped. r²SCAN+rVV10 at 450 eV on a 1×1 k-mesh shifted off Γ began to relax 25 of their low structures, and went on with 7, of which 3 had the full settings. A potential also chose some of the relaxations' steps, but every structure here ends on DFT's own forces (at most 0.06 eV/Å, or 0.08 in the other relaxed methods).", "definitions": "A cluster is heaped if an atom sits on top of others, or stands over 1.2 Å above one and clearly further from the slab, so an upright one counts. Any other is called flat, and can be tilted, puckered or even three-dimensional. Either may be a saddle. One under which a bond of the slab has parted counts apart, as reacted. Reactions, alloying and defects weren't searched for. But for their difference, the energies are of the lower of flat and heaped, and a positive binding is a gain.", "known_errors": "This method missed our own marks against measurements. In r²SCAN+rVV10, dimers' binding on metals had a median error of 47% (0.09 eV; always guessing the measured median gives 34%), too strong in 6 of 14, with the right sign in 10 of 11 changes over 0.1 eV. Lone atoms' binding, nearly all on metals, had a median error of 26% (0.53 eV; always guessing the measured median gives 15%), too strong in 21 of 26, with the right sign in 48 of 62 changes over 0.1 eV. Whether the flat cluster of six is the lower gave the observed wetting in 50 of 59 pairs, and wrongly said 'wets' in 9 and 'does not wet' in 0, while guessing that metals alone are wetted gets 50. No nitride, silica or passivated face was among these. A search of twice the effort from another seed, on 25 random pairs of this sort, ended over 0.1 eV lower for 8 of 129 structures and as much higher for 1 (by at most 1.2 eV, or 11% of that one's binding against free atoms). It found 6 forms that the first hadn't, and missed 3. With a denser mesh (and a metal one layer thicker) or a wider sheet, the binding per atom of 12 clusters of four against free atoms moved by at most 0.09 eV (2%). Heaped less flat moved by at most 0.11 eV (10% of its mean size), but for one case whose new search missed the lowest heap, by 2.0 eV.", "doubts": ["Some of these results are doubtful; see the notes after them."], "note": "Its flat form's atoms differ in height by 1.0 Å, so that form isn't a level layer.", "energies_eV": {"heaped less flat, for the whole cluster (positive if flat is lower)": {"r²SCAN+rVV10": -1.77, "rev-vdW-DF2": -1.96, "HSE06+D3(BJ)": -1.47}, "binding per atom, against lone adatoms": {"r²SCAN+rVV10": 3.13, "PBEsol": 3.3, "rev-vdW-DF2": 3.24, "HSE06+D3(BJ)": 2.92}, "binding of the last atom, against a lone adatom": {"r²SCAN+rVV10": 3.61, "PBEsol": 3.72, "rev-vdW-DF2": 3.66}, "energy per atom over the bulk metal": {"r²SCAN+rVV10": 2.77, "PBEsol": 2.77, "rev-vdW-DF2": 2.65}, "binding per atom, against free atoms": {"r²SCAN+rVV10": 5.19, "PBEsol": 6.02, "rev-vdW-DF2": 5.43, "HSE06+D3(BJ)": 4.66}, "binding against two clusters, of 4 and 2 atoms": {"r²SCAN+rVV10": 4.69, "PBEsol": 5.23, "rev-vdW-DF2": 4.93, "HSE06+D3(BJ)": 4.15}, "binding against two clusters, of 3 and 3 atoms": {"r²SCAN+rVV10": 4.86, "PBEsol": 5.38, "rev-vdW-DF2": 5.0}}, "agreement_on_the_sign": {"heaped less flat, for the whole cluster (positive if flat is lower)": "all 3 methods agree", "binding per atom, against lone adatoms": "all 4 methods agree"}, "changes_of_form": ["In PBEsol the flat cluster became heaped."], "structures_in_r²SCAN+rVV10": {"surface_cell_ang": [[11.87, 0.0], [-4.94, 11.03]], "flat": {"shape": "three-dimensional", "raised_atoms": 0, "distances_between_neighbours_ang": [2.28, 2.29, 2.36, 2.38, 2.44, 2.47, 2.49, 2.74, 2.77], "each_atom's_nearest_in_the_slab_ang": ["Hf 3.19, O 3.33, O 3.36, O 3.61", "O 2.04, O 2.06", "O 1.99", "Hf 2.80, O 3.08", "Hf 3.02, O 3.24, O 3.33", "O 2.01"], "heights_over_the_clean_slab's_highest_atom_but_H_ang": [1.89, 0.91, 0.98, 1.26, 1.72, 1.47], "largest_move_of_a_slab_atom_but_H_ang": 0.61, "bader_charge_e": 0.42, "atoms'_Hirshfeld_moments_muB": [-0.2, 0.2, 0.0, 0.3, 0.9, -1.2], "moment_of_the_cell_muB": 0.0, "highest_filled_and_lowest_empty_level_on_the_mesh_from_the_vacuum_eV": [-4.36, -3.58], "binding_within_the_cluster_lifted_off_and_frozen_eV": 19.43, "binding_of_that_frozen_cluster_to_the_slab_eV": 9.95, "distance_to_its_periodic_image_ang": 7.1, "atoms_from_its_middle_ang": ["Re 1.20 -1.89 0.52", "Re 2.63 -0.39 -0.46", "Re -0.94 -1.38 -0.40", "Re 0.45 0.67 -0.11", "Re -2.28 0.54 0.35", "Re -1.07 2.46 0.10"], "nearest_slab_atoms_ang": ["O -1.72 -2.96 -1.31", "O -1.23 3.92 -1.27", "O 2.07 -0.58 -2.42", "O 4.33 0.43 -1.30", "O -2.15 -0.71 -2.64", "Hf 2.85 1.56 -2.38", "Hf -0.15 -0.06 -2.74", "Hf 2.30 -2.67 -2.38", "Hf -3.29 1.11 -2.43", "O 4.35 -2.05 -2.50", "O -1.37 1.71 -2.96", "O 0.26 -2.14 -3.28", "Hf -0.04 3.27 -2.92", "Hf -3.45 -2.27 -2.36", "O -4.57 -0.51 -1.83", "O 1.06 -4.28 -1.84"]}, "heaped": {"shape": "three-dimensional", "raised_atoms": 3, "distances_between_neighbours_ang": [2.39, 2.4, 2.4, 2.42, 2.43, 2.43, 2.44, 2.46, 2.48, 2.5, 2.58, 2.67], "each_atom's_nearest_in_the_slab_ang": ["O 3.96", "Hf 3.95", "O 3.93", "O 2.10", "O 2.13, O 2.38", "O 2.21, O 2.24"], "heights_over_the_clean_slab's_highest_atom_but_H_ang": [2.96, 2.64, 3.13, 1.16, 0.93, 0.75], "largest_move_of_a_slab_atom_but_H_ang": 0.4, "bader_charge_e": 0.42, "atoms'_Hirshfeld_moments_muB": [0.8, 0.8, 0.7, 0.0, -0.2, 0.0], "moment_of_the_cell_muB": 2.0, "highest_filled_and_lowest_empty_level_on_the_mesh_from_the_vacuum_eV": [-4.25, -3.84], "binding_within_the_cluster_lifted_off_and_frozen_eV": 23.24, "binding_of_that_frozen_cluster_to_the_slab_eV": 7.91, "distance_to_its_periodic_image_ang": 9.1, "atoms_from_its_middle_ang": ["Re 0.77 1.15 1.03", "Re -1.47 0.37 0.71", "Re 0.32 -1.20 1.20", "Re 1.49 -0.38 -0.76", "Re -0.74 -1.29 -0.99", "Re -0.38 1.35 -1.18"], "nearest_slab_atoms_ang": ["O 2.56 -0.88 -2.51", "O -1.13 -3.19 -1.86", "O -0.70 1.39 -3.36", "O -0.55 3.47 -1.89", "O -1.52 -1.04 -3.23", "Hf 0.50 -0.39 -3.38", "Hf -2.71 0.75 -3.02", "Hf 0.68 3.01 -3.49", "Hf -2.83 -2.63 -2.92", "Hf 3.55 1.15 -2.74"]}}, "states_in_HSE06+D3(BJ)": {"flat": {"moment_of_the_cell_muB": 0.0, "highest_filled_and_lowest_empty_level_on_the_mesh_from_the_vacuum_eV": [-4.43, -3.24]}, "heaped": {"moment_of_the_cell_muB": 2.0, "highest_filled_and_lowest_empty_level_on_the_mesh_from_the_vacuum_eV": [-4.32, -3.54]}, "clean slab": {"band_edges_from_the_vacuum_on_a_2x2_mesh_through_Gamma_eV": [-7.52, -1.91]}, "D3's_part_of_heaped_less_flat_which_can_jump_with_coordination_eV": 0.52}, "lone_adatom": {"binding_against_the_free_atom_eV": {"r²SCAN+rVV10": 2.06, "PBEsol": 2.72, "rev-vdW-DF2": 2.19, "HSE06+D3(BJ)": 1.74}, "in_r²SCAN+rVV10": {"each_atom's_nearest_in_the_slab_ang": ["O 1.99, O 2.02"], "heights_over_the_clean_slab's_highest_atom_but_H_ang": [0.3], "largest_move_of_a_slab_atom_but_H_ang": 0.59, "bader_charge_e": 0.28, "atoms'_Hirshfeld_moments_muB": [0.9], "moment_of_the_cell_muB": 1.0, "highest_filled_and_lowest_empty_level_on_the_mesh_from_the_vacuum_eV": [-4.58, -2.89]}}, "free_atom's_unpaired_electrons": {"r²SCAN+rVV10": 5.0, "PBEsol": 5.0, "rev-vdW-DF2": 5.0, "HSE06+D3(BJ)": 5.0}, "bulk_metal_cohesive_energy_eV": {"r²SCAN+rVV10": 7.96, "PBEsol": 8.79, "rev-vdW-DF2": 8.08}, "clean_slab_in_r²SCAN+rVV10": {"band_edges_from_the_vacuum_on_a_2x2_mesh_through_Gamma_eV": [-6.84, -2.35]}, "other_runs": "Those of the lone adatom, the clean slab and the other references are in this pair's record of two atoms, and each smaller cluster's in its own.", "notes_on_the_results": {"doubts": ["With 1, 2, 3 and 4 Re a reacted structure lies lower in r²SCAN+rVV10, so the intact ones that the energies use are only metastable."]}, "run_times": ["relaxations with a learned potential, and not DFT, 5 runs (114 atoms): 2 to 34 s each on one shared H100.", "search for a cluster's structures on the learned potential PET-MAD-S v1.6.0 (114 atoms): 762 s on 8 vCPUs (Intel Xeon).", "search for a cluster's structures on the learned potential PET-OMat-S v1.0.0 (114 atoms): 562 s on 8 vCPUs (Intel Xeon).", "r²SCAN+rVV10 points of a first look at a cluster, in the DFT code, 11 runs (114 atoms): 745 to 1,737 s each on 8 vCPUs (AMD EPYC 9755, Intel Xeon).", "r²SCAN+rVV10 points of a first look at a cluster (first steps chosen on PET-MAD-S v1.6.0, corrected to them), in the DFT code, 6 runs (114 atoms): 1,008 to 1,943 s each on 8 vCPUs (AMD EPYC 9755, Intel Xeon).", "r²SCAN+rVV10 points of a first look at a cluster (first steps chosen on PET-OMat-S v1.0.0, corrected to them), in the DFT code, 8 runs (114 atoms): 751 to 2,913 s each on 8 vCPUs (AMD EPYC 9755, Intel Xeon).", "r²SCAN+rVV10 points that relax a cluster, in the DFT code, 3 runs (114 atoms): 666 to 1,125 s each on 8 vCPUs (Intel Xeon).", "r²SCAN+rVV10 points that relax a cluster (first steps chosen on PET-OMat-S v1.0.0, corrected to them), in the DFT code, 4 runs (114 atoms): 606 to 1,634 s each on 8 vCPUs (AMD EPYC, Intel Xeon).", "r²SCAN+rVV10 points that relax a cluster, with the search for lower states, in the DFT code, 3 runs (114 atoms): 2,655 to 6,763 s each on 16 vCPUs (AMD EPYC, Intel Xeon).", "r²SCAN+rVV10 points that relax a cluster, with the search for lower states (first steps chosen on PET-OMat-S v1.0.0, corrected to them), in the DFT code (114 atoms): 1,887 s on 16 vCPUs (AMD EPYC 9755).", "PBEsol points that relax a cluster, with the search for lower states, in the DFT code, 2 runs (114 atoms): 848 to 2,478 s each on 16 vCPUs (Intel Xeon).", "rev-vdW-DF2 points that relax a cluster, with the search for lower states, in the DFT code (114 atoms): 1,015 s on 16 vCPUs (AMD EPYC).", "HSE06+D3(BJ) single point of a cluster on its slab, with the search for lower states, in the DFT code, 2 runs (114 atoms): 180 to 243 s each on one H100.", "r²SCAN+rVV10 single points of a cluster lifted off its slab, with the search for lower states, in the DFT code, 2 runs (6 atoms): 416 to 1,128 s each on 8 vCPUs (AMD EPYC 9755, Intel Xeon).", "PBEsol points that relax a cluster, with the search for lower states (first steps chosen on PET-OMat-S v1.0.0, corrected to them), in the DFT code (114 atoms): 1,287 s on 16 vCPUs (Intel Xeon).", "rev-vdW-DF2 points that relax a cluster, with the search for lower states (first steps chosen on PET-OMat-S v1.0.0, corrected to them), in the DFT code (114 atoms): 1,053 s on 16 vCPUs (AMD EPYC)."]}